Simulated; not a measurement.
{"subject": "Segregation of Ag to the (10-12)[1-210] symmetric tilt boundary of Ru (hcp)", "series": ["Guests at the (10-12)[1-210] symmetric tilt boundary of Ru (hcp), in which the guest changes", "Ag at the grain boundaries of Ru (hcp), in which the boundary changes", "Ag at the (10-12)[1-210] symmetric tilt boundary of hcp metals, in which the host changes"], "method": "Plane-wave PAW r²SCAN, at a cutoff of 450 eV, with no spin–orbit coupling, zero-point energy or entropy. The periodic cell has 128 sites and one guest for every 0.69 nm² of the boundary, 8.3 Å from its images. Its size is fixed, and its second boundary, whose atoms are held, is 12.7 Å away. The learned potential PET-MAD proposed forms at the boundary from 21 starts. r²SCAN relaxed 6 of those forms, mostly the likeliest to be lowest. The perfect crystal, in a cell of 96 sites, was searched likewise. The starts had the guest both on sites and in holes, and an atom that it replaces goes to the perfect crystal. A guest beside a vacancy wasn't tried, and a large one may lie lower there. Relaxations ran to 0.015 eV/Å, looser than the program's default, on 6 k-points with a Gaussian smearing of 0.25 eV. Each energy is a single point on 36 k-points, at a smearing of 0.15 eV, with a search for lower electronic states, extrapolated to no smearing. In those the program solves a few k-points and interpolates to the rest, which isn't its default, and the search's trials take a coarser mesh. The other cells' meshes are about as dense. The other methods are such single points on r²SCAN's lowest structures, scaled to their own volume of Ru: PBEsol (360 eV, lengths × 0.9954) and RPBE (360 eV, lengths × 1.0116). Neighbours are an element's atoms up to 1.25 times as far as its nearest. A segregation energy is a form's energy less that of the guest's lowest form in the perfect crystal, so a negative one means that the boundary binds it. Whether the guest would dissolve or precipitate isn't tested.", "known_errors": "In our tests on 14 cases in metals, twice the area moved the lowest segregation energy by 0.04 eV on average (6% of the mean size, and at most 0.20 eV), and the change in the work of separation by 0.05 eV on average (5% of the mean size, and at most 0.39 eV). Harder searches on other potentials found a form over 0.05 eV lower, in the bulk or at the boundary, in none of 40 random cases, and on the faces in 1 of 40.", "lab_check": "This sort missed its lab check, of segregation energies in metals. Differences between guests' enthalpies in one metal were off by 0.43 eV, or 139% of their measured size. The median of three of our higher-energy boundaries stood for a polycrystal. Ours is the lowest site's energy at 0 K, while a measurement is made hot, and averages over many sites.", "clean_boundary": {"method": "r²SCAN", "crystal": "hcp", "disorientation_deg": 84.59, "energy_J_m2": 0.97, "excess_volume_A": 0.09, "work_of_separation_J_m2": 5.69, "roomiest_hole_radius_A": 1.89, "roomiest_hole_radius_in_the_bulk_A": 1.89, "repeat_in_coincidence_cells": 1, "found_by": "A search of 2,447 trials on interatomic potentials, ranked by the learned PET-MAD, varied the grains' slide, the boundary's number of atoms and its repeat, at the crystal's composition. r²SCAN relaxed the lowest candidates, and this is the lowest of those that ended soundly, or the simplest that ties with it."}, "in_the_perfect_crystal": [{"form": "in place of Ru", "r²SCAN": {"site_without_the_guest": {"neighbours": "12 Ru at a mean 2.67 Å", "Voronoi_volume_A3": 13.5}, "guest_to_neighbours_A": {"Ru": [2.69, 2.69, 2.69, 2.7, 2.7, 2.7, 2.74, 2.74, 2.74, 2.74, 2.74, 2.74]}, "guest_Voronoi_volume_A3": 14.2, "largest_move_of_the_host_A": 0.06, "guest_Bader_charge_e": -0.12}}], "at_the_boundary": [{"form": "in place of Ru, on the plane (the roomiest site)", "such_places_per_nm2": 5.84, "r²SCAN": {"site_without_the_guest": {"neighbours": "13 Ru at a mean 2.79 Å", "Voronoi_volume_A3": 14.8}, "guest_to_neighbours_A": {"Ru": [2.61, 2.74, 2.74, 2.77, 2.77, 2.78, 2.78, 2.94, 2.94, 2.94, 2.94, 2.98, 2.99]}, "guest_Voronoi_volume_A3": 15.6, "largest_move_of_the_host_A": 0.09, "guest_Bader_charge_e": -0.07}}, {"form": "in place of Ru, 1.3 Å from the plane", "such_places_per_nm2": 11.68, "r²SCAN": {"site_without_the_guest": {"neighbours": "12 Ru at a mean 2.68 Å", "Voronoi_volume_A3": 13.6}, "guest_to_neighbours_A": {"Ru": [2.67, 2.67, 2.69, 2.69, 2.73, 2.75, 2.75, 2.76, 2.77, 2.77, 2.77, 2.91]}, "guest_Voronoi_volume_A3": 14.6, "largest_move_of_the_host_A": 0.16, "guest_Bader_charge_e": -0.12}}, {"form": "in place of Ru, 3.4 Å from the plane", "such_places_per_nm2": 11.68, "r²SCAN": {"site_without_the_guest": {"neighbours": "12 Ru at a mean 2.68 Å", "Voronoi_volume_A3": 13.6}, "guest_to_neighbours_A": {"Ru": [2.67, 2.72, 2.72, 2.73, 2.73, 2.73, 2.74, 2.74, 2.76, 2.76, 2.77, 2.77]}, "guest_Voronoi_volume_A3": 14.5, "largest_move_of_the_host_A": 0.11, "guest_Bader_charge_e": -0.1}}, {"form": "in place of Ru, 1.9 Å from the plane", "such_places_per_nm2": 11.68, "r²SCAN": {"site_without_the_guest": {"neighbours": "12 Ru at a mean 2.69 Å", "Voronoi_volume_A3": 13.6}, "guest_to_neighbours_A": {"Ru": [2.59, 2.59, 2.64, 2.64, 2.66, 2.73, 2.73, 2.77, 2.77, 2.94, 2.94, 2.94]}, "guest_Voronoi_volume_A3": 14.5, "largest_move_of_the_host_A": 0.11, "guest_Bader_charge_e": -0.12}}, {"form": "in place of Ru, 2.9 Å from the plane", "such_places_per_nm2": 11.68, "r²SCAN": {"site_without_the_guest": {"neighbours": "12 Ru at a mean 2.68 Å", "Voronoi_volume_A3": 13.6}, "guest_to_neighbours_A": {"Ru": [2.64, 2.64, 2.7, 2.7, 2.7, 2.72, 2.72, 2.74, 2.74, 2.78, 2.78, 3.04]}, "guest_Voronoi_volume_A3": 14.5, "largest_move_of_the_host_A": 0.13, "guest_Bader_charge_e": -0.13}}, {"form": "in place of Ru, on the plane (the tightest site)", "such_places_per_nm2": 5.84, "r²SCAN": {"site_without_the_guest": {"neighbours": "11 Ru at a mean 2.61 Å", "Voronoi_volume_A3": 12.9}, "guest_to_neighbours_A": {"Ru": [2.59, 2.59, 2.59, 2.59, 2.67, 2.67, 2.67, 2.67, 2.7, 2.74, 2.74]}, "guest_Voronoi_volume_A3": 13.7, "largest_move_of_the_host_A": 0.06, "guest_Bader_charge_e": -0.16, "segregation_energy_eV": 0.0}}], "cohesion": {"method": "The cell is parted at the weakest cut that was found for the clean boundary (others may be as weak) by 13 Å of vacuum, with a dipole correction, and relaxed. The change in the work of separation is the guest's energy on the faces less that in its lowest form at the boundary (Rice and Wang's measure), so a positive one strengthens it and a negative one embrittles it. This is ideal brittle parting, with no plasticity, and it matters only as far as the guest gathers there. r²SCAN relaxed 3 of the potential's forms on the faces.", "lab_check": "This sort passed its lab check, of the sign of a guest's effect on cohesion in metals. Most of those measurements are loose, and the size of the change is unchecked.", "with_the_guest_in_its_lowest_form_on_or_just_under_either_face": {"form": "added, 0.8 Å beyond the outermost plane of a face", "r²SCAN": {"guest_to_neighbours_A": {"Ru": [2.79, 2.79, 2.8, 2.8, 2.83]}, "largest_move_of_the_host_A": 0.03, "guest_Bader_charge_e": -0.01, "change_in_work_function_eV": -0.19, "segregation_energy_eV": -2.51}, "change_in_work_of_separation_eV_per_guest": {"r²SCAN": -1.87, "PBEsol": -1.84, "RPBE": -1.9}, "at_this_coverage": {"r²SCAN": {"J_m2": -0.44, "percent_of_the_clean_work": -7.7}}, "agreement": "The methods agree on the sign. In r²SCAN, PBEsol and RPBE it lowers the work of separation of the boundary. They span 0.06 eV, or 3% of the largest."}, "with_the_guest_left_where_that_cut_finds_it": {"form": "in place of Ru, 1.2 Å beneath the outermost plane of a face, though open to the vacuum", "r²SCAN": {"site_without_the_guest": {"neighbours": "10 Ru at a mean 2.66 Å", "Voronoi_volume_A3": 17.3}, "guest_off_that_site_A": 0.31, "guest_to_neighbours_A": {"Ru": [2.62, 2.7, 2.7, 2.74, 2.75, 2.82, 2.82, 2.85, 2.85, 2.95]}, "largest_move_of_the_host_A": 0.13, "guest_Bader_charge_e": -0.1, "change_in_work_function_eV": 0.0}, "change_in_work_of_separation_eV_per_guest": {"r²SCAN": -0.41, "PBEsol": -0.42, "RPBE": -0.4}, "at_this_coverage": {"r²SCAN": {"J_m2": -0.1, "percent_of_the_clean_work": -1.7}}}}, "structure": {"about": "The lowest form at the boundary, relaxed in r²SCAN, in Å, from the guest outwards. The boundary is normal to z.", "cell": [[5.408, 6.333, 0.0], [-5.408, 6.333, 0.0], [0.0, 0.0, 25.388]], "atoms": "Ag 0.00 0.00 0.00; Ru 0.00 -2.61 0.00; Ru -2.74 0.01 0.00; Ru 2.74 0.01 0.00; Ru -1.37 1.98 1.37; Ru 1.37 1.98 1.37; Ru -1.37 1.98 -1.37; Ru 1.37 1.98 -1.37; Ru -1.35 -1.71 1.97; Ru 1.35 -1.71 -1.97; Ru 1.35 -1.71 1.97; Ru -1.35 -1.71 -1.97; Ru 0.00 0.32 -2.97; Ru 0.00 0.32 2.97; Ru -2.69 -2.56 0.00; Ru 2.70 -2.56 0.00; Ru 0.00 3.77 0.00; Ru 2.70 0.30 -2.92; Ru -2.70 0.30 -2.92; Ru 2.70 0.30 2.92; Ru -2.70 0.30 2.92; Ru 0.00 2.88 -3.46; Ru 0.00 2.88 3.46; Ru 1.36 -4.43 -1.31; Ru -1.36 -4.43 -1.31; Ru 1.36 -4.43 1.31; Ru -1.36 -4.43 1.31; Ru 0.00 -3.45 3.45; Ru 0.00 -3.45 -3.45; Ru -1.35 -1.45 -4.55; Ru 1.35 -1.45 -4.55; Ru 1.35 -1.45 4.55; Ru -1.35 -1.45 4.55; Ru 1.36 4.65 -1.95; Ru -1.36 4.65 -1.95; Ru 1.36 4.65 1.95; Ru -1.36 4.65 1.95; Ru 2.71 2.89 -3.45; Ru 2.71 2.89 3.45; Ru -2.71 2.89 3.45; Ru -2.71 2.89 -3.45; Ru 1.35 1.14 -5.04; Ru -1.35 1.14 -5.04; Ru -1.35 1.14 5.04; Ru 1.35 1.14 5.04; Ru -4.06 -1.45 -4.54; Ru 4.06 -1.45 -4.54; Ru 4.06 -1.45 4.54; Ru -4.06 -1.45 4.54; Ru 0.00 -6.30 0.00; Ru 4.05 1.13 -5.03; Ru 4.05 1.14 5.03; Ru -4.06 1.13 -5.03; Ru -4.06 1.14 5.03; Ru 0.00 -0.59 6.63; Ru 0.00 -0.59 -6.63; Ru 0.00 -6.03 -2.92; Ru 0.00 -6.03 2.92; Ru 0.00 3.15 -6.08; Ru 0.00 3.15 6.08; Ru 0.00 -3.19 -6.08; Ru 0.00 -3.19 6.08; Ru 2.70 -0.58 6.63; Ru 2.70 -0.58 -6.63; Ru -2.71 -0.58 6.63; Ru -2.71 -0.58 -6.63; Ru 2.70 3.14 -6.08; Ru -2.70 3.14 -6.08; Ru 2.70 3.14 6.08; Ru -2.70 3.14 6.08; Ru 1.35 1.43 -7.68; Ru -1.35 1.43 -7.68; Ru 1.35 1.43 7.68; Ru -1.35 1.43 7.68; Ru 1.35 -2.32 -8.16; Ru -1.36 -2.32 -8.16; Ru -1.35 -2.31 8.17; Ru 1.35 -2.31 8.17; Ru 0.00 5.74 -6.62; Ru 0.00 5.74 6.62; Ru 4.05 1.43 -7.68; Ru 4.05 1.43 7.68; Ru -4.06 1.43 -7.68; Ru -4.06 1.43 7.68; Ru 1.35 4.02 -8.17; Ru -1.35 4.02 -8.17; Ru -1.35 4.02 8.17; Ru 1.35 4.02 8.17; Ru 0.00 -0.32 -9.25; Ru 0.00 -0.32 9.26; Ru 2.70 -0.32 -9.25; Ru -2.71 -0.32 -9.25; Ru 2.70 -0.32 9.25; Ru -2.70 -0.32 9.25; Ru 0.00 2.26 9.78; Ru 0.00 2.26 -9.78; Ru 2.70 2.26 9.78; Ru -2.71 2.26 9.78; Ru 2.70 2.26 -9.78; Ru -2.71 2.26 -9.78; Ru 0.00 -4.08 9.77; Ru 0.00 -4.08 -9.77; Ru 1.35 -2.08 -10.74; Ru -1.35 -2.08 -10.74; Ru 1.35 -2.08 10.74; Ru -1.35 -2.08 10.74; Ru 0.00 6.01 -9.25; Ru 0.00 6.01 9.25; Ru 1.35 0.65 -11.38; Ru -1.35 0.65 -11.38; Ru 1.35 0.65 11.39; Ru -1.35 0.65 11.39; Ru 1.35 4.25 -10.74; Ru -1.35 4.25 -10.74; Ru 1.35 4.25 10.74; Ru -1.35 4.25 10.74; Ru 4.05 0.65 -11.38; Ru 4.05 0.65 11.39; Ru -4.06 0.65 -11.38; Ru -4.06 0.65 11.39; Ru 0.00 -1.20 -12.69; Ru 0.00 2.54 -12.69; Ru 2.70 -1.20 -12.69; Ru -2.71 -1.20 -12.69; Ru 2.70 2.54 -12.69; Ru -2.71 2.54 -12.69; Ru 0.00 -3.79 -12.69; Ru 0.00 5.13 -12.69"}, "run_times": ["relaxations with the learned potential PET-MAD, which propose the guest's sites, 3 runs (96 to 128 atoms): 139 to 319 s each on 16 vCPUs (AMD EPYC).", "r²SCAN relaxation, 13 runs (96 to 128 atoms): 79 to 619 s each on 8 vCPUs (AMD EPYC).", "r²SCAN single point, with a search for lower electronic states, in the DFT code, 2 runs (96 atoms): 659 to 938 s each on 8 vCPUs (AMD EPYC).", "PBEsol stresses of the perfect crystal, for its lattice, in the DFT code (2 atoms): 13 s on 16 vCPUs (AMD EPYC).", "PBEsol single point, with a search for lower electronic states, in the DFT code, 2 runs (96 atoms): 295 to 612 s each on 8 vCPUs (AMD EPYC).", "RPBE stresses of the perfect crystal, for its lattice, in the DFT code (2 atoms): 13 s on 16 vCPUs (AMD EPYC).", "RPBE single point, with a search for lower electronic states, in the DFT code, 2 runs (96 atoms): 255 to 512 s each on 8 vCPUs (AMD EPYC).", "r²SCAN single point, with a search for lower electronic states, in the DFT code (128 atoms): 493 s on 16 vCPUs (AMD EPYC).", "r²SCAN single point, with a search for lower electronic states, in the DFT code, 9 runs (128 to 129 atoms): 40 to 118 s each on one H200.", "PBEsol single point, with a search for lower electronic states, in the DFT code (128 atoms): 415 s on 16 vCPUs (AMD EPYC).", "PBEsol single point, with a search for lower electronic states, in the DFT code, 4 runs (128 to 129 atoms): 20 to 35 s each on one H200.", "RPBE single point, with a search for lower electronic states, in the DFT code (128 atoms): 488 s on 16 vCPUs (AMD EPYC).", "RPBE single point, with a search for lower electronic states, in the DFT code, 3 runs (128 to 129 atoms): 20 to 31 s each on one H200.", "r²SCAN relaxation, 3 runs (128 to 129 atoms): 316 to 350 s each on 16 vCPUs (AMD EPYC).", "r²SCAN relaxation (128 atoms): 14 s on one H200.", "RPBE single point, with a search for lower electronic states, in the DFT code (128 atoms): 34 s on one H100."]}